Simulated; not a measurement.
{"material": "amorphous Ge₁₆Sb₇S₇₇", "family": "chalcogenide glasses", "design": {"Ge": 16, "As": 0, "Sb": 7, "Si": 0, "Ga": 0, "chalcogens": {"S": 100}}, "nominal_atomic_percent": {"Ge": 16, "Sb": 7, "S": 77.0}, "method": "One small cell of this glass, which a learned potential quenched from the melt. r²SCAN-D3 in the DFT code relaxed the atoms without spin, in a cell whose volume the potential had set, and HSE06 was run on the result. A gap lies between a cell's highest filled and lowest empty levels at Γ. The gap without tail states leaves about four orbitals per hundred atoms out of each band. The formation energy is from the elements' crystals, with no correction. The quench is many orders of magnitude faster than any real melt's, and the glass has no hydrogen or pores, so a deposited film may be denser or lighter. This composition may crystallise or unmix when it is really melted. In tests r²SCAN-D3 lowered the potential's resting cells by 20 to 75 meV/atom, so the potential's structures are approximate.", "check_against_measurements": "None of these values has been checked against measurements.", "atoms_in_the_cell": {"Ge": 13, "S": 63, "Sb": 6}, "shows_crystalline_order": false, "formation_energy_ev_per_atom": -0.15, "relaxation": {"converged": true, "steps": 46, "energy_change_ev": -2.223, "largest_force_left_ev_per_angstrom": 0.035}, "structure_from_the_learned_potential": {"cubic_cell_side_angstrom": 13.308, "positions_angstrom": {"Ge": [[5.99, 9.169, 12.761], [6.066, 3.934, 7.098], [4.503, 3.898, 1.068], [8.692, 1.679, 8.032], [6.074, 6.793, 6.166], [7.761, 2.422, 0.745], [5.17, 1.013, 12.417], [4.127, 9.675, 5.305], [10.645, 13.174, 4.986], [10.75, 0.862, 1.519], [9.651, 1.777, 11.367], [0.802, 4.346, 5.009], [3.262, 2.735, 5.253]], "S": [[12.908, 5.292, 6.649], [4.274, 11.186, 3.645], [0.096, 8.034, 0.031], [1.974, 9.627, 5.942], [5.415, 10.445, 6.973], [11.272, 3.042, 10.426], [9.539, 2.61, 2.067], [11.66, 6.811, 9.961], [7.155, 10.842, 11.813], [11.997, 9.555, 7.913], [1.46, 5.311, 9.864], [12.892, 1.352, 1.646], [8.107, 3.26, 12.033], [4.261, 12.065, 7.536], [12.562, 12.373, 5.773], [5.366, 0.649, 10.239], [11.105, 6.917, 4.408], [1.94, 0.219, 12.594], [4.801, 7.676, 4.555], [4.783, 2.127, 6.791], [2.647, 10.597, 2.572], [7.612, 0.427, 6.5], [9.119, 7.123, 7.614], [2.826, 2.705, 2.017], [4.542, 3.158, 12.274], [6.263, 9.178, 1.637], [1.09, 2.196, 5.537], [8.977, 12.22, 6.244], [2.973, 4.935, 4.969], [8.922, 0.351, 9.807], [13.252, 9.594, 11.989], [11.677, 4.293, 12.008], [6.967, 4.918, 5.308], [3.732, 12.84, 0.033], [11.282, 5.111, 3.461], [12.117, 8.661, 1.483], [3.885, 1.613, 3.399], [4.194, 6.1, 1.188], [1.258, 12.058, 2.954], [6.875, 0.423, 0.439], [4.984, 5.771, 7.833], [12.69, 7.111, 5.682], [2.168, 8.121, 7.323], [10.781, 2.238, 7.313], [10.263, 12.451, 2.891], [1.612, 0.61, 8.413], [6.463, 10.576, 9.884], [7.582, 3.501, 8.69], [10.444, 9.08, 0.358], [2.398, 3.649, 9.068], [7.605, 8.306, 6.853], [6.455, 3.581, 2.123], [10.358, 0.147, 12.739], [10.586, 2.119, 5.261], [11.255, 10.118, 12.066], [6.801, 7.142, 12.259], [1.324, 2.081, 9.872], [10.692, 6.036, 11.607], [0.818, 12.208, 9.145], [2.242, 9.013, 9.172], [2.661, 6.029, 11.358], [13.262, 4.813, 2.971], [3.834, 9.294, 12.214]], "Sb": [[11.806, 11.989, 8.089], [10.178, 8.701, 9.291], [4.1, 7.771, 10.28], [6.58, 6.733, 1.396], [0.201, 12.456, 0.728], [4.249, 11.774, 10.027]]}}, "structure_relaxed_by_dft": {"cubic_cell_side_angstrom": 13.308, "positions_angstrom": {"Ge": [[5.742, 9.07, 12.787], [6.697, 4.656, 7.229], [4.608, 3.946, 1.43], [9.023, 1.949, 7.744], [6.471, 7.358, 5.964], [7.678, 2.401, 0.714], [4.783, 1.002, 12.753], [4.035, 10.118, 5.415], [10.772, 13.088, 4.714], [10.724, 0.772, 1.188], [9.479, 1.653, 11.249], [1.273, 4.094, 5.168], [3.924, 3.089, 5.868]], "S": [[12.908, 4.981, 6.389], [3.767, 11.515, 3.679], [12.259, 7.612, 0.22], [1.966, 9.753, 6.234], [5.545, 11.128, 6.728], [11.339, 2.746, 10.653], [9.559, 2.489, 1.916], [11.266, 6.57, 9.437], [6.813, 10.713, 11.714], [12.071, 9.588, 8.455], [1.112, 5.069, 9.75], [12.876, 1.221, 1.08], [7.945, 3.109, 11.939], [4.33, 12.568, 7.56], [12.305, 11.834, 5.694], [5.232, 0.624, 10.625], [11.91, 6.75, 3.773], [2.016, 12.229, 12.545], [4.778, 8.105, 4.728], [5.304, 2.97, 7.637], [2.543, 10.35, 2.476], [7.856, 1.062, 6.044], [9.709, 7.613, 6.446], [3.657, 2.375, 2.748], [4.184, 3.176, 12.693], [5.812, 9.461, 1.643], [1.922, 2.092, 5.945], [8.848, 12.594, 5.834], [3.224, 5.146, 5.436], [8.713, 0.554, 9.464], [12.782, 9.043, 12.163], [11.297, 4.461, 11.842], [6.887, 5.325, 5.109], [3.552, 12.762, 0.506], [12.06, 4.806, 3.2], [11.208, 8.991, 1.404], [5.054, 2.093, 4.215], [3.973, 6.052, 1.651], [0.645, 11.092, 2.66], [6.498, 0.549, 0.87], [6.195, 6.676, 8.086], [13.108, 6.819, 5.536], [2.146, 8.084, 7.378], [11.231, 1.812, 7.145], [10.494, 12.327, 2.603], [1.532, 0.402, 9.022], [6.221, 10.415, 9.761], [8.633, 4.095, 8.18], [9.787, 9.485, 0.065], [2.383, 3.435, 9.643], [8.179, 8.763, 5.698], [6.786, 4.059, 1.881], [9.84, 13.222, 12.614], [11.152, 1.979, 5.098], [10.955, 9.801, 11.581], [6.685, 7.057, 12.63], [1.622, 1.811, 10.624], [10.066, 5.787, 10.989], [0.27, 12.179, 9.427], [2.284, 8.893, 9.301], [1.601, 6.023, 11.51], [0.74, 4.348, 2.977], [3.572, 8.974, 12.273]], "Sb": [[11.445, 11.92, 8.019], [9.904, 8.491, 8.77], [3.579, 7.229, 10.575], [6.284, 7.036, 1.778], [13.221, 12.108, 0.498], [4.122, 11.811, 9.935]]}}, "run_times": ["a learned potential's quench at 0.5 K/ps in LAMMPS, 4 melts to a run, 4 runs (400 atoms): 5,430 to 7,356 s each on 4 vCPUs (AMD EPYC).", "a learned potential's quench of 6 small cells in LAMMPS (81 atoms): 241 s on 4 vCPUs (AMD EPYC).", "r²SCAN-D3 relaxation, 6 runs (78 to 82 atoms): 159 to 489 s each on 16 vCPUs (AMD EPYC, Intel Xeon).", "r²SCAN-D3 single point, 6 runs (78 to 82 atoms): 7 to 21 s each on 16 vCPUs (AMD EPYC, Intel Xeon).", "HSE06 single point, 6 runs (78 to 82 atoms): 15 to 44 s each on 16 vCPUs (AMD EPYC, Intel Xeon)."]}